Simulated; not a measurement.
{"reaction": "Rh(EtCp)(CO)2 + SiH4 → Rh(SiH3)(CO)2 + EtCpH", "what": "Silylation in the gas: the SiH3 of SiH4 takes the place of EtCp on Rh, and that leaves with its H.", "abbreviations": {"EtCpH": "1-ethylcyclopentadiene, C7H10", "EtCp": "ethylcyclopentadienyl, C7H9"}, "about": "One reaction of two uncharged molecules in the gas. The first is a precursor for atomic layer or chemical vapour deposition, a fragment of one or the product of its earlier exchanges, and the other a co-reactant, etchant, by-product or radical that it may meet. Such reactions run where doses overlap, and are only analogues of those on a surface. The reaction was listed by rule, so the same pair may react faster in another way, and its molecules may never have been made. Each is taken as a monomer, though some, such as BH3 and many of Al's, dimerise. Formulas show which atoms are joined, and no multiple bonds.", "method": {"program": "PySCF 2.15.1, in Gaussian basis sets with density fitting. Elements beyond Kr have scalar-relativistic core potentials, and lighter ones no relativity.", "search": "The learned potential OrbMol-v2 searched each molecule's shapes, conformers and spins. It sought the path from random guesses with the bonds half made, and by drawing the free molecules together, and followed each saddle down on both sides. Isomers of one complex are taken to interconvert freely.", "structures": "The lowest few forms of each molecule and the lowest path's saddles were relaxed in ωB97X-D3(BJ), in def2-TZVP with def2-SVP on C and H. So were that path's intermediates, and the reactants' complex and the deepest one where the potential binds them by over 34 kJ/mol, in one whole spin. That functional also gave the harmonic vibrations (by finite differences), the dipoles, the Mayer bond orders and the Hirshfeld charges, whose free atoms are spherical, spin-restricted Hartree–Fock ones.", "energies": "Single points on those structures in def2-TZVPD, with no counterpoise correction. ωB97M-V is the main method, and each molecule has the spin that is lowest in it. Open shells are unrestricted, and so is a singlet saddle, pair's complex or molecule with a partly filled d shell, where ωB97X-D3(BJ) finds that lower. Those states were tested for stability only in that functional, from which the others start. The d⁰ molecules of Cr, Ru and Os were tested too, unless a doubt says otherwise, but are taken as open shells only where all four functionals prefer that by 8 kJ/mol or more, since exact exchange favours it. Other singlet molecules are restricted and untested. r²SCAN has no exact exchange, and usually puts barriers too low. Spin–orbit coupling is left out, but for the levels of free O, OH and halogen atoms, which are from separate first-order PBE0 runs in our DFT code.", "thermal_terms": "Ideal gases at 1 bar, of rigid rotors with unscaled harmonic vibrations, each in one conformer. The entropy of modes under about 100 cm⁻¹ is damped by Grimme's formula. All the methods share these terms.", "rates": "Transition-state theory from the free reactants over each saddle, with Eckart's tunnelling. That is in series with their meeting, as hard spheres 5 Å across, and with the products' parting, by detailed balance with such a meeting (or for a single product, with its falling apart at kT/h). They're forward rates, in the limit of high pressure, with any complex in a steady state. An error of 10 kJ/mol changes one eightfold at 300 °C. The shared entropies' error can be tenfold too, and isn't in the spread."}, "known_errors": ["Against measurements on small molecules, ωB97M-V missed three of our five marks. Its reaction enthalpies are off by 7 kJ/mol on average (8%) in 27 cases with no transition metal, which passed, and by 20 (24%) in 14 with one, which missed. Its 16 rates of abstraction are off threefold on average, which passed. Its 12 other rates are off twentyfold, and their changes between like cases by 106%, which missed. The worst are its only two of transition metals: Ti(NMe2)4 with NH3 is ten million times too slow, for no known reason, and Fe(CO)4 with H2, which changes spin, 20,000 times too fast. Its 20 activation energies are off by 7 kJ/mol (42%), which missed. In that order CCSD(T), which lacks that Ti case, is off by 6%, 16%, elevenfold, eightfold and 21%. Four more cases have no calculated rate. Nearly all the rates are of silanes and germanes, and none is of Mo, W, Ru, Rh or Ir, nor of an exchange between centres, a silylation, an addition to an oxo or a transfer of O.", "In 47 random cases with a rate, most of them small, a separate search from other random starts gave one over ten times higher in 1 (2%), by 300,000 times, and over ten times lower in 2.", "DFT refines only the potential's lowest saddle for a stage, unless that fails. "], "molecules": {"Rh(EtCp)(CO)2": {"spin": "singlet", "reacting_bonds": ["Rh–C 2.22 Å, order 0.40; summed over that group's 5 donor atoms, 1.67"], "charges_e": ["Rh +0.21"], "dipole_D": 2.66, "symmetry_number": 1}, "SiH4": {"spin": "singlet", "reacting_bonds": ["H–Si 1.48 Å, order 0.96"], "dipole_D": 0.0, "symmetry_number": 12}, "Rh(SiH3)(CO)2": {"spin": "singlet", "reacting_bonds": ["Rh–Si 2.29 Å, order 1.06"], "charges_e": ["Rh +0.07"], "dipole_D": 2.26, "symmetry_number": 2}, "EtCpH": {"spin": "singlet", "reacting_bonds": ["H–C 1.11 Å, order 0.92"], "dipole_D": 0.76, "symmetry_number": 1}}, "reaction_enthalpy_at_298_K_kJ_mol": {"ωB97M-V": 126.8, "PW6B95-D3(BJ)": 125.4, "PBE0-D3(BJ)": 123.2, "r²SCAN-D4": 136.7, "range": "13.5 kJ/mol, 11% of their mean size", "signs": "agree"}, "of_which_zero_point_kJ_mol": 5.1, "reaction_entropy_at_298_K_J_mol_K": 52.1, "ωB97M-V_reaction_free_energy_at_1_bar_kJ_mol": {"100 °C": 107.3, "200 °C": 102.0, "300 °C": 96.8, "400 °C": 91.6}, "paths": [{"whole_spin": "singlet", "tries": 192, "path": "The lowest found. A lower one may exist.", "stages": [{"saddle_between": "the reactants' complex and the products' complex, by descents on the potential, whose saddle is like this one", "imaginary_mode_cm-1": "986i", "enthalpy_over_the_free_reactants_at_298_K_kJ_mol": {"ωB97M-V": 141.0, "PW6B95-D3(BJ)": 135.8, "PBE0-D3(BJ)": 118.3, "r²SCAN-D4": 118.7, "range": "22.7 kJ/mol, 18% of their mean size", "signs": "agree"}, "of_which_zero_point_kJ_mol": -2.5, "entropy_at_298_K_J_mol_K": -136.8, "parting": ["Rh–C 2.17 Å, order 0.49; summed over that group's 5 donor atoms, 0.85", "H–Si 2.16 Å, order 0.17"], "forming": ["Rh–Si 2.38 Å, order 0.77", "H–C 1.61 Å, order 0.35"], "other_bonds_between_the_two": ["Rh–H 1.71 Å, order 0.42"], "charge_on_the_first_reactants_atoms_e": 0.08, "structure_Å": "Rh 0.00 0.00 0.00; C 1.16 3.21 4.48; H 1.13 3.84 3.57; H 0.21 3.35 5.01; H 1.97 3.60 5.12; C 1.38 1.74 4.13; H 2.35 1.63 3.61; H 1.47 1.15 5.06; C 0.29 1.14 3.29; C -0.23 1.70 2.08; H -0.12 2.74 1.76; C -1.27 0.79 1.57; H -2.19 1.14 1.10; C -1.17 -0.39 2.37; H -1.82 -1.27 2.28; C -0.25 -0.14 3.42; H 0.03 -0.86 4.19; C -1.55 -0.13 -1.22; O -2.45 -0.29 -1.90; C 1.23 -0.26 -1.39; O 1.95 -0.32 -2.27; Si 1.72 -1.10 1.23; H 2.93 -1.27 0.37; H 0.84 0.88 1.20; H 2.24 -0.52 2.49; H 1.21 -2.47 1.50"}], "lowest_complexes_found": [{"what": "the products' complex", "enthalpy_over_the_free_reactants_at_298_K_kJ_mol": {"ωB97M-V": 23.3, "PW6B95-D3(BJ)": 28.6, "PBE0-D3(BJ)": 10.2, "r²SCAN-D4": 16.2, "range": "18.4 kJ/mol, 94% of their mean size", "signs": "agree"}, "entropy_at_298_K_J_mol_K": -160.5, "parting": ["Rh–C 2.14 Å, order 0.61; summed over that group's 5 donor atoms, 2.15", "H–Si 2.91 Å, order 0.00"], "forming": ["Rh–Si 2.39 Å, order 0.81", "H–C 1.10 Å, order 0.95"], "charge_on_the_first_reactants_atoms_e": 0.15}]}], "rates": {"°C": [100, 200, 300, 400], "log10_rate_constant_cm3_per_molecule_and_s": {"ωB97M-V": [-33.1, -28.9, -26.1, -24.1], "PW6B95-D3(BJ)": [-32.4, -28.3, -25.6, -23.7], "PBE0-D3(BJ)": [-30.2, -26.5, -24.1, -22.4], "r²SCAN-D4": [-30.2, -26.6, -24.2, -22.4], "range": [2.9, 2.4, 2.0, 1.7]}, "ωB97M-V_log10_chance_per_collision": [-23.7, -19.6, -16.8, -14.8], "ωB97M-V_limited_at_300_°C_by": "a saddle", "ωB97M-V_tunnelling_factor_at_the_highest_saddle": [1.8, 1.4, 1.3, 1.2]}, "doubts": ["Some of these results are doubtful; see the notes after them."], "notes_on_the_results": {"doubts": ["On the potential the singlet saddle's descent towards the reactants stops in a strained form, about 106 kJ/mol over them. The way between the two wasn't sought, so the barrier may be higher."]}, "run_times": ["search over shapes, conformers and spins, with the learned potential OrbMol-v2, 4 runs (5 to 21 atoms): 13 to 160 s each on 4 vCPUs (AMD EPYC, Intel Xeon).", "ωB97X-D3(BJ) relaxations and vibrations, and single points in four functionals, in PySCF, 2 runs (9 to 21 atoms): 368 to 4,668 s each on 8 vCPUs (AMD EPYC).", "ωB97X-D3(BJ) relaxations and vibrations, and single points in four functionals, in PySCF, 2 runs (5 to 17 atoms): 24 to 633 s each on 4 vCPUs (AMD EPYC).", "search for a reaction's path, with the learned potential OrbMol-v2, 2 runs (26 atoms): 1,705 to 2,019 s each on 16 vCPUs (AMD EPYC).", "ωB97X-D3(BJ) saddle search and vibrations, and single points in four functionals, in PySCF (26 atoms): 3,467 s on 16 vCPUs (AMD EPYC).", "ωB97X-D3(BJ) relaxation of a complex, its vibrations, and single points in four functionals, in PySCF (26 atoms): 3,378 s on 16 vCPUs (AMD EPYC)."]}